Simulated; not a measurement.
{"series": "Adsorption of the compounds MMe3 on a free monolayer of WSe₂", "what_changes": "the central atom M", "about": "These values are gathered from the members' own records, and the series may have further members that aren't given here. A pair of members is compared in the methods that have both. The methods disagree on it if two put it in opposite orders, each by more than any stated margin, and it's otherwise too close to tell if one is within that margin. Signs are counted likewise. A percentage is null where the mean size is within the margin. Agreement between methods doesn't show that they're right.", "quantities": [{"quantity": "adsorption energy, in eV", "methods_and_checks": ["Plane-wave PAW DFT, with one adsorbate in a periodic slab's cell. A learned potential proposed the poses, r²SCAN+rVV10 relaxed the best, and the other functionals took its lowest structure, which they relaxed again on metals and left as it was elsewhere, so another form may be lower in them. Each value is for the lowest structure found in which the adsorbate stays whole, counted from the clean slab and the free adsorbate, and is negative for binding. A member that reacted in every start, or in effect in its lowest structure, is missing. Reactions weren't searched for and no barrier was calculated, so a member with no remark on a lower product may be only metastable too. Members can also differ in their cell, as each one's coverage shows, and unlike surfaces in their slab's thickness and in how fully they're ended."], "members": [{"member": "AlMe3", "note": "0.7 per nm²; Al partly bonded to the surface's Se at 2.97 Å; counted from the monomer, though its vapour can be largely dimers; its class is unchecked against measurements", "r²SCAN+rVV10": -0.54, "rev-vdW-DF2": -0.49, "RPBE-D3": -0.63, "HSE06-D3": -0.83, "ωB97M-V": -0.62}, {"member": "GaMe3", "note": "0.7 per nm²; no bond to the surface; its class is unchecked against measurements", "r²SCAN+rVV10": -0.5, "rev-vdW-DF2": -0.45, "RPBE-D3": -0.59, "HSE06-D3": -0.78, "ωB97M-V": -0.58}, {"member": "InMe3", "note": "0.7 per nm²; In partly bonded to the surface's Se at 3.15 Å; its class is unchecked against measurements", "r²SCAN+rVV10": -0.57, "rev-vdW-DF2": -0.5, "RPBE-D3": -0.65, "HSE06-D3": -0.88, "ωB97M-V": -0.64}], "agreement": {"margin": 0.05, "all methods": {"on_each_member's_sign": {"agree": 3, "disagree": 0}, "on_each_pair's_order": {"agree": 0, "disagree": 0, "too_close_to_tell": 3}}, "rev-vdW-DF2 against r²SCAN+rVV10": {"on_each_member's_sign": {"agree": 3, "disagree": 0}, "on_each_pair's_order": {"agree": 0, "disagree": 0, "too_close_to_tell": 3}, "mean_difference": 0.0567, "mean_absolute_difference_as_percent_of_the_mean_size": 10.6, "mean_absolute_difference_in_changes_between_members_as_percent_of_their_mean_size": null}, "RPBE-D3 against r²SCAN+rVV10": {"on_each_member's_sign": {"agree": 3, "disagree": 0}, "on_each_pair's_order": {"agree": 1, "disagree": 0, "too_close_to_tell": 2}, "mean_difference": -0.0867, "mean_absolute_difference_as_percent_of_the_mean_size": 16.1, "mean_absolute_difference_in_changes_between_members_as_percent_of_their_mean_size": null}, "HSE06-D3 against r²SCAN+rVV10": {"on_each_member's_sign": {"agree": 3, "disagree": 0}, "on_each_pair's_order": {"agree": 1, "disagree": 0, "too_close_to_tell": 2}, "mean_difference": -0.293, "mean_absolute_difference_as_percent_of_the_mean_size": 54.7, "mean_absolute_difference_in_changes_between_members_as_percent_of_their_mean_size": null}, "ωB97M-V against r²SCAN+rVV10": {"on_each_member's_sign": {"agree": 3, "disagree": 0}, "on_each_pair's_order": {"agree": 1, "disagree": 0, "too_close_to_tell": 2}, "mean_difference": -0.0767, "mean_absolute_difference_as_percent_of_the_mean_size": 14.3, "mean_absolute_difference_in_changes_between_members_as_percent_of_their_mean_size": null}}}]}